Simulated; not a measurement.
{"material": "amorphous Sb₂₄Si₁₂S₆₄", "family": "chalcogenide glasses", "design": {"Ge": 0, "As": 0, "Sb": 24, "Si": 12, "Ga": 0, "chalcogens": {"S": 100}}, "nominal_atomic_percent": {"Sb": 24, "Si": 12, "S": 64.0}, "method": "One small cell of this glass. Two learned potentials were used, both NEPs fitted to r²SCAN-D3. The second is the first, fitted further with 1,739 structures of Sb with S, Se or Te. The second quenched this cell from the melt, at the density of its own larger glasses. The first's quench, which is also among the runs, only gave the glass's own record its density. r²SCAN-D3 in the DFT code relaxed the atoms without spin, with the volume held, and HSE06 was run on the result. A gap lies between a cell's highest filled and lowest empty levels at Γ. The gap without tail states leaves about four orbitals per hundred atoms out of each band. The formation energy is from the elements' crystals, with no correction. The quench is many orders of magnitude faster than any real melt's, and the glass has no hydrogen or pores, so a deposited film may be denser or lighter. This composition may crystallise or unmix when it is really melted. The potentials' structures are approximate, which can leave the gaps a little too narrow, and the second's haven't been compared with measurements. No glass with Sb and without Ge was compared with measurements.", "check_against_measurements": "None of these values has been checked against measurements.", "atoms_in_the_cell": {"S": 50, "Sb": 18, "Si": 9}, "shows_crystalline_order": false, "formation_energy_ev_per_atom": -0.372, "r2scan_gap_ev": null, "r2scan_gap_without_tail_states_ev": 2.322, "hse06_gap_ev": null, "hse06_gap_without_tail_states_ev": 2.868, "relaxation": {"converged": true, "largest_force_left_ev_per_angstrom": 0.033}, "structure_from_the_learned_potential": {"cubic_cell_side_angstrom": 13.045, "positions_angstrom": {"S": [[0.46, 2.103, 10.719], [3.228, 0.464, 11.657], [2.959, 10.856, 0.931], [6.061, 5.237, 10.08], [7.27, 6.195, 1.829], [11.164, 1.309, 12.992], [8.289, 2.938, 11.798], [6.717, 9.512, 1.153], [7.917, 1.081, 6.388], [11.534, 7.19, 10.554], [12.597, 11.149, 2.18], [1.577, 8.981, 9.313], [2.939, 5.425, 5.701], [2.951, 4.099, 11.779], [11.855, 8.299, 4.487], [12.771, 4.812, 12.719], [11.719, 1.248, 3.591], [9.276, 4.65, 12.397], [12.836, 4.594, 3.886], [4.569, 5.372, 8.691], [1.186, 12.341, 8.549], [5.59, 13.004, 1.117], [9.268, 3.978, 3.96], [4.744, 8.011, 3.642], [0.921, 2.38, 6.83], [0.37, 7.727, 1.509], [7.029, 4.481, 6.369], [8.063, 11.837, 3.478], [4.501, 1.811, 7.242], [5.292, 1.289, 4.108], [4.357, 6.998, 0.353], [2.237, 12.788, 5.214], [10.397, 5.69, 6.846], [1.279, 2.261, 1.199], [11.517, 9.98, 8.57], [5.728, 11.671, 6.383], [5.312, 10.851, 11.349], [11.039, 12.987, 9.842], [0.924, 5.241, 8.913], [10.336, 8.786, 1.106], [8.459, 12.075, 12.623], [11.909, 12.629, 6.37], [6.462, 0.82, 10.253], [4.317, 4.316, 2.797], [6.805, 7.142, 10.201], [2.442, 8.312, 7.603], [7.523, 7.569, 8.332], [8.276, 7.301, 4.772], [8.081, 10.938, 9.402], [13.039, 10.096, 12.088]], "Sb": [[8.133, 11.731, 5.933], [5.797, 6.54, 6.813], [2.354, 3.189, 9.55], [8.844, 1.398, 0.62], [11.298, 6.947, 2.49], [11.999, 2.903, 1.773], [4.417, 12.662, 9.689], [5.526, 4.867, 0.739], [10.256, 10.78, 10.569], [11.188, 4.777, 10.759], [5.806, 11.131, 2.749], [0.837, 12.034, 0.32], [10.091, 8.076, 6.216], [11.326, 3.143, 5.149], [2.939, 6.249, 3.345], [3.12, 2.04, 5.189], [0.956, 6.567, 6.613], [0.939, 7.025, 10.76]], "Si": [[5.781, 7.734, 1.79], [5.858, 0.733, 6.05], [0.851, 0.295, 6.698], [7.174, 12.018, 10.972], [4.255, 12.069, 12.851], [8.771, 5.336, 5.495], [1.133, 3.23, 12.376], [12.145, 11.964, 8.364], [12.327, 9.445, 0.95]]}}, "structure_relaxed_by_dft": {"cubic_cell_side_angstrom": 13.045, "positions_angstrom": {"S": [[0.597, 2.0, 11.044], [3.186, 12.896, 10.959], [3.183, 10.403, 0.313], [6.52, 5.485, 9.774], [7.438, 6.469, 1.682], [11.084, 1.183, 0.302], [8.63, 2.771, 10.957], [6.699, 9.695, 1.037], [7.888, 1.134, 6.141], [11.68, 7.0, 10.436], [0.25, 11.168, 2.449], [1.886, 8.74, 9.377], [2.734, 5.789, 5.392], [3.059, 3.849, 12.279], [11.91, 8.199, 5.349], [12.759, 4.805, 12.848], [11.348, 1.456, 3.979], [9.215, 4.538, 11.881], [12.685, 4.767, 4.324], [4.594, 5.836, 9.142], [1.407, 12.045, 8.196], [5.381, 0.059, 0.608], [9.026, 4.138, 4.266], [4.713, 8.069, 3.431], [1.024, 2.404, 7.163], [0.201, 7.591, 2.131], [6.379, 4.876, 6.189], [8.003, 12.234, 2.935], [4.502, 1.454, 7.197], [5.089, 1.165, 3.92], [4.509, 6.93, 0.198], [1.786, 0.0, 4.915], [9.652, 5.791, 7.302], [1.033, 2.266, 1.616], [11.789, 9.745, 8.633], [5.971, 11.475, 5.962], [5.709, 10.647, 10.976], [11.648, 12.543, 10.382], [1.195, 5.105, 9.265], [10.36, 9.276, 2.152], [8.571, 12.196, 12.337], [11.688, 12.832, 6.797], [6.433, 0.688, 9.786], [4.642, 4.31, 2.804], [7.187, 7.389, 10.06], [2.22, 8.052, 7.481], [6.997, 8.214, 8.152], [8.257, 7.573, 4.808], [8.543, 11.123, 9.083], [12.801, 9.744, 12.534]], "Sb": [[8.339, 11.901, 5.348], [5.1, 6.914, 6.922], [2.51, 3.112, 9.95], [8.701, 1.537, 0.057], [11.083, 7.09, 3.239], [11.68, 2.885, 2.016], [4.612, 12.214, 9.058], [5.811, 4.886, 0.722], [10.428, 10.429, 10.613], [11.463, 4.566, 10.733], [5.689, 11.492, 2.521], [1.034, 11.729, 0.208], [9.608, 8.192, 6.783], [11.062, 3.353, 5.507], [3.114, 6.216, 2.92], [2.967, 2.112, 5.258], [0.483, 6.324, 6.4], [1.108, 6.938, 10.919]], "Si": [[5.837, 7.881, 1.625], [5.865, 0.588, 5.768], [0.708, 0.376, 6.702], [7.399, 12.039, 10.581], [4.394, 11.802, 12.335], [8.28, 5.566, 5.632], [1.101, 3.175, 12.748], [12.364, 11.773, 8.539], [12.372, 9.449, 1.594]]}}, "notes_on_the_results": {"why_null": "Values of r2scan_gap_ev and hse06_gap_ev that aren't known to be sound are left out."}, "run_times": ["the first learned potential's quench at 0.5 K/ps in LAMMPS, 4 melts to a run, 4 runs (400 atoms): 7,330 to 7,431 s each on 4 vCPUs (AMD EPYC).", "the second learned potential's quench at 0.5 K/ps in LAMMPS, 16 melts to a run: 5,338 s on 16 vCPUs (AMD EPYC).", "the second learned potential's quench of small cells in LAMMPS, 6 cells to a run: 124 s on 8 vCPUs (AMD EPYC).", "r²SCAN-D3 relaxation of the atoms in the DFT code, 6 cells to a run: 427 s on 16 vCPUs (Intel Xeon).", "HSE06 single point, 6 cells to a run: 97 s on 16 vCPUs (AMD EPYC).", "r²SCAN-D3 single point, 6 cells to a run: 47 s on 16 vCPUs (AMD EPYC)."]}